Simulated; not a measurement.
{"formula": "Sb4O7", "space_group": "P-1", "property": "band gap", "method": {"name": "HSE06, without phonons or spin–orbit coupling, but for the values that name the coupling", "program": "dft", "known_error": "In our tests on 31 oxides and halides of Zn, Cd, Ga, In, Ge, Sn or Sb, HSE06's gap was nearly always narrower than the measured one, by 0.55 eV on average."}, "notes": ["HSE06's band edges were sought on its k-mesh, at points where the ground state's bands lie at or near their edges, and where its own levels pointed to a narrower gap. So a place that symmetry doesn't fix is usually taken from those bands, and is only rough.", "The change that spin–orbit coupling makes to the gap is from HSE06 made self-consistent with it.", "Coordinates of k are in the reciprocal axes of the conventional cell."], "caution": "The crystal's structure or ground state is in some doubt; see the notes after the results.", "structure": {"cell": {"a": 6.633, "b": 7.424, "c": 7.396, "alpha": 68.09, "beta": 85.11, "gamma": 75.57}, "sites": [["Sb", "1a", 0, 0, 0], ["Sb", "1b", 0, 0, 0.5], ["Sb", "2i", 0.2444, 0.5354, 0.399], ["Sb", "2i", 0.2859, 0.5561, 0.8592], ["Sb", "2i", 0.4546, 0.0291, 0.2385], ["O", "2i", 0.0992, 0.712, 0.1505], ["O", "2i", 0.1133, 0.9416, 0.764], ["O", "2i", 0.2098, 0.7478, 0.5179], ["O", "2i", 0.2075, 0.1485, 0.3697], ["O", "2i", 0.2809, 0.0475, 0.0238], ["O", "2i", 0.4812, 0.3236, 0.1151], ["O", "2i", 0.4814, 0.4138, 0.7051]], "relaxed_in": "r²SCAN", "starting_structure": "a guess, made by putting other elements into another crystal's structure, and relaxing or resizing it with learned potentials"}, "values": {"band_gap_eV": 3.74, "gap_type": "indirect", "valence_top_at": "zone-boundary point k = (0.5, 0, −0.5)", "conduction_bottom_at": "near k = (0.14, 0.48, 0)", "least_direct_gap_eV": 3.84, "least_direct_gap_at": "near k = (0.07, 0.49, 0)", "band_gap_with_spin_orbit_eV": 3.72, "least_direct_gap_with_spin_orbit_eV": 3.82}, "ground_state": {"method": "r²SCAN", "program": "dft", "energy_above_hull_meV_per_atom": 44, "band_gap_eV": 3.04, "band_gap_with_spin_orbit_eV": 3.02, "magnetic_order": "none"}, "notes_on_the_results": {"notes": ["The remaining notes are on the crystal's structure and ground state.", "Learned potentials relaxed some other structures of this formula and put them higher, and DFT didn't calculate them, so one may still be lower."]}, "run_times": {"this_property": ["HSE06 single point with band energies, 2 runs (22 atoms): 25 s (12 k-points, bands at 3 k-points) and 33 s (18 k-points, bands at 9 k-points) on 16 vCPUs (AMD EPYC).", "HSE06+SOC single point with band energies (22 atoms, 12 k-points, bands at 3 k-points): 97 s on 32 vCPUs (AMD EPYC).", "Together these used 67 vCPU-minutes."]}}